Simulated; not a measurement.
{"material": "P6₃/mmc MoS₂(0001) on Fm-3m ZrO₂(111)", "family": "junctions of semiconductors and insulators", "design": {"substrate": "ZrO2 Fm-3m", "film": "MoS2", "fit": 1}, "method": "One abrupt interface between two stoichiometric slabs in vacuum, at 0 K, with the film strained to the substrate. Indices are on the axes of each space group's standard setting. Each crystal was relaxed beforehand in r²SCAN+rVV10 in VASP. The learned potential PET-MAD ranked its faces and endings, and with D3 chose the arrangement, and but for magnetic metals and some other magnets set the film's thinning and inner displacements and each slab's far face, which DFT holds as they are. r²SCAN+rVV10 in our DFT code (PAW, 480 eV, dipole correction) relaxed up to 6 Å on each side of the interface, and the same atoms of each slab alone, for up to three pairs of endings. The values are those of the pair with the highest work of separation less the cost of its two cuts, which is the potential's less what the bare slabs gain in DFT. Band edges are those of the unstrained bulk crystals in HSE06, plus any spin–orbit shift from r²SCAN in VASP, lined up by the atoms' potentials in each slab's middle, and followed to the interface along any field there.", "check_against_measurements": {"summary": "The valence offsets were compared with published measurements on 103 pairs, whatever face was measured, and the conduction offsets on 40, many of them derived from measured gaps. They were 0.91 and 0.93 eV off (root mean square). Half of the valence offsets were within 0.38 eV, but 19 missed by over 1 eV, and the worst by 3.9 eV. Sorted afterwards, those with a face that is said to be made neutral by a partly filled plane, or with a warning of a field, did no better than predicting no change, and those with a gap of over 6 eV were about 1.2 eV off. The work and the dipole are unchecked. About a fifth of the library was added after this comparison: most of its magnets, ordered alloys and semimetals, every crystal of over 24 atoms, and those with Pr, Nd or a noble gas.", "properties": {"valence offset": {"bar": "missed, with a mean error in a change of 0.92 eV, against a bar of 0.35 and 1.76 for predicting no change", "least_change_taken_as_resolved": "0.95 eV"}, "conduction offset": {"bar": "missed, with a mean error in a change of 0.70 eV, against a bar of 0.35 and 1.42 for predicting no change", "least_change_taken_as_resolved": "0.95 eV"}}}, "known_limit": "Our DFT code often warns that a k-mesh, which is shifted off Γ, lacks the crystal's symmetry. For 107 bulk crystals with that warning, the HSE06 gaps were within 0.1 eV of VASP's. Its effect on the slabs is untested.", "warnings": ["Nothing tests how far the two crystals would react in time, or whether this interface could be grown. Other faces, endings or oxygen contents can give very different values."], "substrate": {"formula": "ZrO2", "space_group": "Fm-3m", "lattice_lengths_A": [5.081, 5.081, 5.081], "face": "(111)", "cells_in_the_ending": 1, "outer_planes_before_relaxing": "O, Zr at 0.7 Å, O at 1.5 Å, O at 2.9 Å", "on_the_relaxed_bare_face": "each element's outermost atom lies at a depth of 0.0 Å for O and 0.8 Å for Zr", "hse06_gap_eV": 5.0, "r2scan_rvv10_gap_without_spin_orbit_coupling_eV": 3.89, "spin_orbit_coupling_included": true, "bare_ionisation_energy_eV": 7.88, "bare_electron_affinity_eV": 2.89}, "film": {"formula": "MoS2", "space_group": "P6_3/mmc", "lattice_lengths_A": [3.175, 3.175, 12.402], "face": "(0001)", "cells_in_the_ending": 1, "outer_planes_before_relaxing": "S, Mo at 1.6 Å", "on_the_relaxed_bare_face": "each element's outermost atom lies at a depth of 0.0 Å for S and 1.6 Å for Mo", "note": "The lattice lengths are the unstrained crystal's, and the bare levels the strained film's.", "hse06_gap_eV": 1.45, "r2scan_rvv10_gap_without_spin_orbit_coupling_eV": 1.01, "spin_orbit_coupling_included": true, "bare_ionisation_energy_eV": 5.63, "bare_electron_affinity_eV": 4.19}, "fit": "4 cells of MoS₂(0001) on 3 of ZrO₂(111), with [2-1-10] along [1-21], in 33.5 Å² and 111 atoms; the film is strained by −2.0% and −2.0% in the plane and +1.5% along its normal", "values": {"valence_offset_eV": 2.23, "conduction_offset_eV": -1.32, "work_of_separation_J_per_m2": 0.36, "shortest_distance_across_A": 3.11, "interface_dipole_eV": -0.02, "alignment": "straddling (type I), with the lower conduction edge in MoS₂ and the higher valence edge in MoS₂"}, "standard_errors": {}, "definitions": {"valence_offset_eV": "The film's valence edge less the substrate's.", "conduction_offset_eV": "The film's conduction edge less the substrate's.", "work_of_separation_J_per_m2": "The energy to part the interface into two relaxed slabs, with the film still strained.", "shortest_distance_across_A": "The shortest distance between an atom of the substrate and one of the film.", "interface_dipole_eV": "How far joining raises the film's levels against the substrate's, from where a common vacuum level puts them."}, "search": ["the learned potential PET-MAD, with D3's dispersion, relaxed 32 placings, and has a work of separation of 0.44 J/m² for this one", "ZrO₂ ends, before relaxing and in one cell of its face, in O, Zr at 0.7 Å, O at 1.5 Å, O at 2.9 Å", "MoS₂ ends, before relaxing and in one cell of its face, in S, Mo at 1.6 Å"], "other_endings": [], "bonding": "shortest distance across 3.11 Å (S–O, the film's atom first); contacts within 1.17 times their covalent radii and 0.7 Å of both atoms' shortest: none", "structure": {"cell_A": [[0.0, 6.223, 0.0], [-5.389, -3.111, 0.0], [0.0, 0.0, 57.6]], "symbols": "O Zr O O Zr O O Zr O O Zr O O Zr O O Zr O O Zr O O Zr O O Zr O O Zr O O Zr O O Zr O O Zr O O Zr O O Zr O O Zr O O Zr O O Zr O O Zr O O Zr O O Zr O S Mo S S Mo S S Mo S S Mo S S Mo S S Mo S S Mo S S Mo S S Mo S S Mo S S Mo S S Mo S S Mo S S Mo S S Mo S S Mo S", "substrate_atoms": 63, "positions_from_the_learned_potential_A": [[-3.59, 2.07, 6.93], [-3.59, -0.01, 7.73], [-1.79, 1.04, 8.47], [-3.59, -0.0, 9.87], [-1.8, 1.03, 10.62], [-3.59, 2.07, 11.35], [-1.8, 1.04, 12.82], [-3.59, 2.07, 13.55], [-3.59, 0.0, 14.29], [-3.59, 2.07, 15.75], [-3.59, -0.0, 16.49], [-1.8, 1.04, 17.22], [-3.59, -0.0, 18.69], [-1.8, 1.04, 19.42], [-3.59, 2.07, 20.15], [-1.8, 1.04, 21.63], [-3.6, 2.07, 22.34], [-3.59, -0.0, 23.12], [-3.58, 2.11, 24.49], [-3.6, 0.0, 25.27], [-1.84, 1.03, 26.02], [-5.39, -1.04, 6.93], [-0.0, 6.21, 7.73], [-3.59, 4.15, 8.47], [-5.39, 3.11, 9.87], [-3.6, -2.08, 10.62], [-5.39, -1.04, 11.35], [-3.59, -2.07, 12.82], [-5.39, -1.04, 13.55], [-0.0, 0.0, 14.29], [-5.39, -1.04, 15.75], [-0.0, 0.0, 16.49], [-3.59, -2.07, 17.22], [-0.0, 0.0, 18.69], [-3.59, -2.07, 19.42], [-5.39, -1.04, 20.15], [-3.6, -2.07, 21.63], [-5.39, -1.04, 22.35], [-0.01, 0.0, 23.09], [-0.03, 2.07, 24.51], [-5.39, -3.11, 25.23], [-3.6, -2.05, 26.03], [-1.79, 5.19, 6.93], [-1.8, 3.1, 7.73], [-5.39, 1.04, 8.47], [-1.8, 3.11, 9.87], [-0.0, 4.15, 10.62], [-1.8, 5.18, 11.35], [-0.0, 4.15, 12.82], [-1.8, 5.19, 13.55], [-1.8, 3.11, 14.29], [-1.8, 5.19, 15.75], [-1.8, 3.11, 16.49], [-0.0, 4.15, 17.22], [-1.8, 3.11, 18.69], [0.0, 4.15, 19.42], [-1.8, 5.19, 20.15], [-5.38, 1.04, 21.63], [-1.8, -1.04, 22.35], [-1.79, 3.12, 23.08], [-1.78, 5.17, 24.51], [-1.81, 3.11, 25.21], [-5.34, 1.04, 26.02], [-2.7, 1.04, 50.67], [-3.6, 2.59, 49.09], [-2.7, 1.04, 47.52], [-3.6, 2.59, 44.47], [-2.71, 1.03, 42.9], [-3.6, 2.59, 41.33], [-2.7, 1.03, 38.18], [-3.6, 2.59, 36.61], [-2.7, 1.04, 35.03], [-3.6, 2.58, 32.02], [-2.69, 1.02, 30.44], [-3.59, 2.57, 28.86], [-2.7, 4.15, 50.67], [-3.6, -0.52, 49.09], [-2.7, 4.15, 47.52], [-3.6, -0.52, 44.47], [-2.71, 4.15, 42.9], [-3.6, -0.52, 41.33], [-2.7, 4.15, 38.18], [-3.6, -0.52, 36.61], [-2.7, 4.15, 35.03], [-3.6, -0.53, 32.01], [-2.71, 4.13, 30.44], [-3.59, -0.52, 28.86], [-0.01, 2.6, 50.67], [-0.91, 4.15, 49.09], [-0.01, 2.6, 47.52], [-0.91, 4.15, 44.47], [-0.01, 2.59, 42.9], [-0.91, 4.15, 41.33], [-0.01, 2.59, 38.18], [-0.91, 4.15, 36.61], [-0.01, 2.59, 35.03], [-0.91, 4.13, 32.01], [-0.0, 2.58, 30.44], [-0.92, 4.13, 28.87], [-0.01, 5.71, 50.67], [-0.91, 1.04, 49.09], [-0.01, 5.71, 47.52], [-0.91, 1.04, 44.47], [-0.01, 5.7, 42.9], [-0.91, 1.03, 41.33], [-0.01, 5.7, 38.18], [-0.91, 1.03, 36.61], [-0.01, 5.7, 35.03], [-0.9, 1.02, 32.02], [-0.0, 5.68, 30.44], [-0.88, 1.02, 28.87]], "relaxed_positions_A": [[-3.59, 2.07, 6.93], [-3.59, -0.01, 7.73], [-1.79, 1.04, 8.47], [-3.59, -0.0, 9.87], [-1.8, 1.03, 10.62], [-3.59, 2.07, 11.35], [-1.8, 1.04, 12.82], [-3.59, 2.07, 13.55], [-3.59, 0.0, 14.29], [-3.59, 2.07, 15.75], [-3.59, 0.0, 16.49], [-1.8, 1.04, 17.22], [-3.59, 0.0, 18.69], [-1.8, 1.04, 19.42], [-3.59, 2.07, 20.15], [-1.8, 1.03, 21.63], [-3.59, 2.07, 22.36], [-3.59, -0.0, 23.12], [-3.6, 2.1, 24.5], [-3.59, 0.0, 25.28], [-1.83, 1.03, 26.01], [-5.39, -1.04, 6.93], [-0.0, 6.21, 7.73], [-3.59, 4.15, 8.47], [-5.39, 3.11, 9.87], [-3.6, -2.08, 10.62], [-5.39, -1.04, 11.35], [-3.59, -2.07, 12.82], [-5.39, -1.04, 13.55], [0.0, 0.0, 14.29], [-5.39, -1.04, 15.75], [0.0, 0.0, 16.49], [-3.59, -2.07, 17.22], [0.0, 0.0, 18.69], [-3.59, -2.07, 19.42], [-5.39, -1.04, 20.15], [-3.59, -2.07, 21.63], [-5.38, -1.03, 22.36], [-0.0, 0.0, 23.09], [-0.02, 2.07, 24.51], [-5.38, -3.11, 25.22], [-3.59, -2.06, 26.02], [-1.79, 5.19, 6.93], [-1.8, 3.1, 7.73], [-5.39, 1.04, 8.47], [-1.8, 3.11, 9.87], [-0.0, 4.15, 10.62], [-1.8, 5.18, 11.35], [0.0, 4.15, 12.82], [-1.8, 5.19, 13.55], [-1.8, 3.11, 14.29], [-1.8, 5.19, 15.75], [-1.8, 3.11, 16.49], [0.0, 4.15, 17.22], [-1.8, 3.11, 18.69], [0.0, 4.15, 19.42], [-1.8, 5.19, 20.15], [-5.38, 1.03, 21.63], [-1.8, -1.03, 22.36], [-1.8, 3.11, 23.09], [-1.77, 5.17, 24.51], [-1.8, 3.11, 25.22], [-5.35, 1.03, 26.01], [-2.71, 1.04, 50.84], [-3.61, 2.59, 49.26], [-2.72, 1.04, 47.69], [-3.61, 2.59, 44.64], [-2.72, 1.03, 43.07], [-3.61, 2.59, 41.49], [-2.72, 1.03, 38.35], [-3.61, 2.59, 36.77], [-2.72, 1.03, 35.2], [-3.61, 2.59, 32.12], [-2.71, 1.04, 30.54], [-3.61, 2.59, 28.97], [-2.71, 4.15, 50.84], [-3.61, -0.52, 49.26], [-2.72, 4.15, 47.69], [-3.61, -0.52, 44.64], [-2.72, 4.14, 43.07], [-3.61, -0.53, 41.49], [-2.72, 4.14, 38.35], [-3.61, -0.53, 36.77], [-2.72, 4.14, 35.2], [-3.61, -0.51, 32.12], [-2.72, 4.15, 30.54], [-3.61, -0.51, 28.96], [-0.02, 2.59, 50.84], [-0.92, 4.15, 49.26], [-0.02, 2.59, 47.69], [-0.92, 4.14, 44.64], [-0.02, 2.59, 43.07], [-0.92, 4.14, 41.49], [-0.02, 2.59, 38.35], [-0.92, 4.14, 36.77], [-0.02, 2.59, 35.2], [-0.93, 4.15, 32.12], [-0.02, 2.6, 30.55], [-0.93, 4.15, 28.97], [-0.02, 5.7, 50.84], [-0.92, 1.03, 49.26], [-0.02, 5.7, 47.69], [-0.92, 1.03, 44.64], [-0.02, 5.7, 43.07], [-0.92, 1.03, 41.49], [-0.02, 5.7, 38.35], [-0.92, 1.03, 36.77], [-0.02, 5.7, 35.2], [-0.91, 1.04, 32.12], [-0.02, 5.7, 30.55], [-0.9, 1.04, 28.98]], "largest_force_eV_per_A": 0.077}, "run_times": ["structure search with the learned potential PET-MAD and D3 (111 atoms): 244 s on 16 vCPUs (AMD EPYC).", "r²SCAN+rVV10 potentials and edges of a bulk crystal in our DFT code, 2 runs (3 to 6 atoms): 3 to 5 s each on 16 vCPUs (AMD EPYC, Intel Xeon).", "HSE06 band edges of a bulk crystal in our DFT code, 2 runs (3 to 6 atoms): 6 to 7 s each on 16 vCPUs (AMD EPYC, Intel Xeon).", "r²SCAN+rVV10 relaxation of a slab in our DFT code, 3 runs (48 to 111 atoms): 27 to 406 s each on 16 vCPUs (AMD EPYC).", "r²SCAN+rVV10 single point of a slab in our DFT code, 3 runs (48 to 111 atoms): 50 to 90 s each on 16 vCPUs (AMD EPYC, Intel Xeon)."]}